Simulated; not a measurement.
{"property": "how strain changes a point defect's energies", "host": "rock-salt MgO", "formula": "MgO", "defect": "a vacancy of Mg paired with a vacancy of O", "symbol": "v_Mg–v_O", "method": "Plane-wave PAW DFT, in a supercell of 160 sites with one k-point away from Γ, Gaussian smearing of 0.01 eV and no symmetry, at 0 K and without vibrations, dispersion or spin–orbit coupling. Each charge starts from its own lowest site, structure and spin, which a search of many sites, rebonded shapes and random moves had found in r²SCAN and HSE06, without strain and with an older build. HSE06 relaxed the atoms to 0.005 eV/Å without strain, and to 0.01 at each strain of the series. DD-r²SCAN and r²SCAN each moved the atoms again, without strain. Each method has its own lattice and elastic constants, and its cutoff's middle is 510 eV in HSE06, 570 eV in DD-r²SCAN and 570 eV in r²SCAN. DD-r²SCAN is a dielectric-dependent global hybrid on r²SCAN, whose 33.3% of exact exchange is the inverse of r²SCAN's optical permittivity. G₀W₀ gives only the slope of the host's gap, on r²SCAN's orbitals and lattice and among 6×6×6 k-points. Each relaxed cell was searched for lower electronic states, with an open shell's net spin held. A strained one starts from the unstrained structure and magnetic order, so another form may come lower under strain. Dipoles come from the stress less the perfect supercell's, averaged over the defect's own symmetry. Charged formation energies have Kumagai and Oba's correction, with r²SCAN's static permittivity and its slope in the strain. Their dipoles take the band edge's own slope, in place of the program's estimated offset.", "known_error": "Against measurements, and as a share of their mean size, HSE06 missed the volumes of 12 dopants in Si, Ge, GaAs and diamond by 20% on average, the pressure shifts of 16 levels in Si, Ge, GaAs and InP by 19%, and the traceless dipoles of 6 defects in Si and diamond by 26%, with every clear sign right. Most of those levels' shifts are largely the band's own. No other host was checked, and so no oxide or nitride.", "definitions": "Strain and stress are positive in tension. The conventional cell's a lies along x and its b in the plane of x and y, and tensors are listed as xx, yy, zz, yz, xz and xy. The elastic dipole is minus the formation energy's slope in the strain, with the atoms' chemical potentials fixed. The relaxation volume is that energy's slope in the pressure, where 1 Å³ is 6.24 meV/GPa. It's the crystal's change of volume at a fixed number of sites. An atom's listed neighbours are only its nearest, and may leave out bonds that are over about a tenth longer. So these volumes and the series leave out the new site that a vacancy's atom may take elsewhere, which its formation volume and enthalpy would include. A charged defect's values depend on where its electrons go, and have the Fermi level tied to the valence band's top unless they name the conduction band. Where a strain splits either edge, dipoles and slopes take its mean, while the series takes the highest valence state and the lowest conduction one. Under biaxial strain the crystal is a film on the named plane with a free face, and under uniaxial stress a bar along the named direction with free sides, both by linear elasticity. Slopes are for the printed orientation under each equivalent plane or direction. The series takes at each sign the one that lowers the energy most, as if the defect could turn. Each charge is oriented and turned by itself, so the difference of two charges' printed slopes needn't be a level's.", "notes": ["By the search it can also take the charge +1, at which it wasn't strained.", "All the methods share a supercell and k-point that needn't have the host's symmetry. Where an unpaired electron has nearly equal orbitals to choose from, that can pick one or turn the dipole."], "host_crystal": {"space_group": "Fm-3m", "a_b_c_Å": {"HSE06": [4.202, 4.202, 4.202], "DD-r²SCAN": [4.166, 4.166, 4.166], "r²SCAN": [4.204, 4.204, 4.204]}, "volume_per_atom_Å3": {"HSE06": 9.27, "DD-r²SCAN": 9.04, "r²SCAN": 9.29}, "bulk_modulus_GPa": {"HSE06": 167, "DD-r²SCAN": 181, "r²SCAN": 167}, "elastic_constants_in_HSE06_GPa": {"C11": 306, "C12": 97, "C44": 155}, "band_gap_eV": {"HSE06": 6.55, "DD-r²SCAN": 8.94, "r²SCAN": 5.69}, "gap_under_pressure_meV_per_GPa": {"HSE06": 64.5, "DD-r²SCAN": 64.7, "r²SCAN": 61.2, "G₀W₀": 73.0}, "dipole_to_add_per_unit_charge_for_the_conduction_band_in_HSE06_eV": [10.8, 10.8, 10.8, 0.0, 0.0, 0.0]}, "states": [{"charge": 0, "net_spin_μB": 0, "structure_in_HSE06": {"point_group_within_0.1_Å": "4mm", "in_words": "A site of O, which in the perfect crystal has 6 neighbours at a mean 2.10 Å, is empty, with 5 Mg at 2.28 to 2.29 Å from its middle. A site of Mg, which in the perfect crystal has 6 neighbours at a mean 2.10 Å, is empty, with 5 O at 2.22 to 2.23 Å from its middle.", "nearest_atoms_Å": ["O 0.00 -3.27 0.00", "O -2.23 -1.01 0.00", "O 0.00 -1.01 -2.23", "O 0.00 -1.01 2.23", "O 2.23 -1.01 0.00", "Mg 0.00 3.33 0.00", "Mg -2.29 0.99 0.00", "Mg 0.00 0.99 2.29", "Mg 2.29 0.99 0.00", "Mg 0.00 0.99 -2.29"]}, "elastic_dipole_eV": {"HSE06": [6.0, 0.6, 6.0, 0.0, 0.0, 0.0], "DD-r²SCAN": [6.3, 0.5, 6.3, 0.0, 0.0, 0.0], "r²SCAN": [5.8, 0.4, 5.8, 0.0, 0.0, 0.0]}, "relaxation_volume_Å3": {"HSE06": 4.0, "DD-r²SCAN": 3.8, "r²SCAN": 3.8}, "slopes_of_the_formation_energy": {"meV_per_%_of_biaxial_strain": {"(0 0 1), (1 0 0)": {"HSE06": -27, "DD-r²SCAN": -30, "r²SCAN": -26}, "(0 1 0)": {"HSE06": -117, "DD-r²SCAN": -122, "r²SCAN": -113}}, "meV_per_%_of_strain_under_uniaxial_stress": {"[1 1 0], [1 -1 0], [0 1 1], [0 1 -1]": {"HSE06": -13, "DD-r²SCAN": -14, "r²SCAN": -12}, "[1 0 -1], [1 0 1]": {"HSE06": -56, "DD-r²SCAN": -57, "r²SCAN": -54}}}}, {"charge": -1, "net_spin_μB": 1, "structure_in_HSE06": {"point_group_within_0.04_Å": "4mm", "in_words": "A site of Mg, which in the perfect crystal has 6 neighbours at a mean 2.10 Å, is empty, with 5 O at 2.23 to 2.24 Å from its middle. A site of O, which in the perfect crystal has 6 neighbours at a mean 2.10 Å, is empty, with 5 Mg at 2.17 to 2.18 Å from its middle. The largest moments, in μB, are 0.15 on Mg, 0.13 on Mg, 0.13 on Mg and 0.13 on Mg.", "nearest_atoms_Å": ["Mg 3.22 0.00 0.00", "Mg 0.99 2.18 0.00", "Mg 0.99 0.00 2.18", "Mg 0.99 0.00 -2.18", "Mg 0.99 -2.18 0.00", "O -3.28 0.00 0.00", "O -1.03 2.24 0.00", "O -1.03 0.00 -2.24", "O -1.03 0.00 2.24", "O -1.03 -2.24 0.00"]}, "elastic_dipole_eV": {"HSE06": [1.6, 4.6, 4.6, 0.0, 0.0, 0.0], "DD-r²SCAN": [1.5, 4.7, 4.7, 0.0, 0.0, 0.0], "r²SCAN": [1.2, 4.2, 4.2, 0.0, 0.0, 0.0]}, "relaxation_volume_Å3": {"HSE06": 3.5, "DD-r²SCAN": 3.3, "r²SCAN": 3.1}, "relaxation_volume_with_the_Fermi_level_at_the_conduction_band_Å3": {"HSE06": -6.9, "DD-r²SCAN": -7.1, "r²SCAN": -6.7}, "slopes_of_the_formation_energy": {"meV_per_%_of_biaxial_strain": {"(0 0 1), (0 1 0)": {"HSE06": -32, "DD-r²SCAN": -34, "r²SCAN": -28}, "(1 0 0)": {"HSE06": -82, "DD-r²SCAN": -86, "r²SCAN": -78}}, "meV_per_%_of_strain_under_uniaxial_stress": {"[1 1 0], [1 -1 0], [1 0 -1], [1 0 1]": {"HSE06": -15, "DD-r²SCAN": -16, "r²SCAN": -13}, "[0 1 1], [0 1 -1]": {"HSE06": -39, "DD-r²SCAN": -40, "r²SCAN": -37}}}}, {"charge": -2, "net_spin_μB": 0, "structure_in_HSE06": {"point_group_within_0.1_Å": "4mm", "in_words": "A site of Mg, which in the perfect crystal has 6 neighbours at a mean 2.10 Å, is empty, with 5 O at 2.24 to 2.25 Å from its middle. A site of O, which in the perfect crystal has 6 neighbours at a mean 2.10 Å, is empty, with 5 Mg at 2.06 to 2.07 Å from its middle.", "nearest_atoms_Å": ["Mg 0.98 0.00 2.06", "Mg 0.99 0.00 -2.06", "Mg 3.12 0.00 0.00", "Mg 0.99 2.06 0.00", "Mg 0.99 -2.07 0.00", "O -3.29 0.00 0.00", "O -1.05 2.25 0.00", "O -1.05 0.00 -2.25", "O -1.05 0.00 2.25", "O -1.05 -2.25 0.00"]}, "elastic_dipole_eV": {"HSE06": [5.7, 7.3, 7.3, 0.0, 0.0, 0.0], "DD-r²SCAN": [5.9, 7.5, 7.5, 0.0, 0.0, 0.0], "r²SCAN": [5.2, 6.9, 6.9, 0.0, 0.0, 0.0]}, "relaxation_volume_Å3": {"HSE06": 6.5, "DD-r²SCAN": 6.2, "r²SCAN": 6.1}, "relaxation_volume_with_the_Fermi_level_at_the_conduction_band_Å3": {"HSE06": -14.1, "DD-r²SCAN": -14.5, "r²SCAN": -13.5}, "slopes_of_the_formation_energy": {"meV_per_%_of_biaxial_strain": {"(0 0 1), (0 1 0)": {"HSE06": -84, "DD-r²SCAN": -89, "r²SCAN": -79}, "(1 0 0)": {"HSE06": -110, "DD-r²SCAN": -115, "r²SCAN": -105}}, "meV_per_%_of_strain_under_uniaxial_stress": {"[1 1 0], [1 -1 0], [1 0 -1], [1 0 1]": {"HSE06": -40, "DD-r²SCAN": -42, "r²SCAN": -37}, "[0 1 1], [0 1 -1]": {"HSE06": -52, "DD-r²SCAN": -54, "r²SCAN": -50}}}}], "levels": [{"transition": "(0/-1)", "above_the_valence_band_eV": {"HSE06": 3.8, "DD-r²SCAN": 4.86, "r²SCAN": 3.0}, "growth_of_its_distance_from_the_valence_band_meV_per_GPa": {"HSE06": -4, "DD-r²SCAN": -4, "r²SCAN": -4}, "growth_of_its_distance_from_the_conduction_band_meV_per_GPa": {"HSE06": 68, "DD-r²SCAN": 68, "r²SCAN": 66}}, {"transition": "(-1/-2)", "above_the_valence_band_eV": {"HSE06": 4.99, "DD-r²SCAN": 6.32, "r²SCAN": 4.32}, "growth_of_its_distance_from_the_valence_band_meV_per_GPa": {"HSE06": 19, "DD-r²SCAN": 18, "r²SCAN": 19}, "growth_of_its_distance_from_the_conduction_band_meV_per_GPa": {"HSE06": 45, "DD-r²SCAN": 46, "r²SCAN": 43}}], "agreement_of_the_methods": "Each of the defect's volumes and slopes has 3 methods. Of the 21 that aren't close to zero, they agree on every sign, and their range is a median 8% of the largest size. They agree on the order of the charges' volumes.", "series_in_HSE06": {"hydrostatic_pressure": {"volume_change_%": [-1.5, 0.0, 1.5], "pressure_GPa": [2.59, 0.0, -2.42], "band_gap_eV": [6.718, 6.554, 6.395], "charge_0": {"change_in_formation_energy_meV": [59, 0, -67], "mean_distance_from_an_empty_site_of_O_to_its_neighbours_Å": [2.275, 2.293, 2.31], "mean_distance_from_an_empty_site_of_Mg_to_its_neighbours_Å": [2.215, 2.233, 2.25]}, "charge_-1": {"change_in_formation_energy_meV": [49, 0, -58], "mean_distance_from_an_empty_site_of_Mg_to_its_neighbours_Å": [2.22, 2.237, 2.254], "mean_distance_from_an_empty_site_of_O_to_its_neighbours_Å": [2.162, 2.179, 2.196]}, "charge_-2": {"change_in_formation_energy_meV": [95, 0, -104], "mean_distance_from_an_empty_site_of_Mg_to_its_neighbours_Å": [2.228, 2.245, 2.262], "mean_distance_from_an_empty_site_of_O_to_its_neighbours_Å": [2.05, 2.066, 2.082]}, "(0/-1)_above_the_valence_band_eV": [3.791, 3.801, 3.81], "(-1/-2)_above_the_valence_band_eV": [5.037, 4.991, 4.945]}, "biaxial_strain_on_(0 0 1)_unless_another_is_named": {"strain_%": [-2.0, -1.0, 0.0, 1.0, 2.0], "stress_GPa": [-7.76, -3.63, 0.0, 3.2, 6.02], "volume_change_per_unit_strain": 1.36, "band_gap_eV": [6.792, 6.671, 6.554, 6.392, 6.232], "rise_of_the_valence_top_beyond_its_mean_slope_meV": [51, 29, 0, 15, 28], "charge_0": {"plane": ["(0 0 1)", "(0 0 1)", null, "(0 1 0)", "(0 1 0)"], "change_in_formation_energy_meV": [8, 16, 0, -126, -267], "mean_distance_from_an_empty_site_of_O_to_its_neighbours_Å": [2.267, 2.28, 2.293, 2.316, 2.338], "mean_distance_from_an_empty_site_of_Mg_to_its_neighbours_Å": [2.207, 2.22, 2.233, 2.255, 2.277]}, "charge_-1": {"plane": ["(0 0 1)", "(0 0 1)", null, "(1 0 0)", "(1 0 0)"], "change_in_formation_energy_meV": [-34, -7, 0, -106, -229], "mean_distance_from_an_empty_site_of_Mg_to_its_neighbours_Å": [2.212, 2.225, 2.237, 2.259, 2.281], "mean_distance_from_an_empty_site_of_O_to_its_neighbours_Å": [2.154, 2.166, 2.179, 2.2, 2.222]}, "charge_-2": {"plane": ["(0 0 1)", "(0 0 1)", null, "(1 0 0)", "(1 0 0)"], "change_in_formation_energy_meV": [2, 10, 0, -149, -319], "mean_distance_from_an_empty_site_of_Mg_to_its_neighbours_Å": [2.221, 2.233, 2.245, 2.267, 2.288], "mean_distance_from_an_empty_site_of_O_to_its_neighbours_Å": [2.042, 2.054, 2.066, 2.085, 2.104]}, "(0/-1)_above_the_valence_band_eV": [3.758, 3.777, 3.801, 3.821, 3.839], "(-1/-2)_above_the_valence_band_eV": [5.027, 5.008, 4.991, 4.948, 4.9]}, "uniaxial_stress_along_[1 1 0]_unless_another_is_named": {"strain_%": [-1.0, 0.0, 1.0], "stress_GPa": [-3.36, 0.0, 3.15], "volume_change_per_unit_strain": 0.65, "band_gap_eV": [6.59, 6.554, 6.438], "rise_of_the_valence_top_beyond_its_mean_slope_meV": [33, 0, 45], "charge_0": {"direction": ["[1 1 0]", null, "[1 0 -1]"], "change_in_formation_energy_meV": [7, 0, -62], "mean_distance_from_an_empty_site_of_O_to_its_neighbours_Å": [2.287, 2.293, 2.304], "mean_distance_from_an_empty_site_of_Mg_to_its_neighbours_Å": [2.226, 2.233, 2.243]}, "charge_-1": {"direction": ["[1 1 0]", null, "[0 1 1]"], "change_in_formation_energy_meV": [-22, 0, -89], "mean_distance_from_an_empty_site_of_Mg_to_its_neighbours_Å": [2.231, 2.237, 2.248], "mean_distance_from_an_empty_site_of_O_to_its_neighbours_Å": [2.173, 2.179, 2.189]}, "charge_-2": {"direction": ["[1 1 0]", null, "[0 1 1]"], "change_in_formation_energy_meV": [-32, 0, -146], "mean_distance_from_an_empty_site_of_Mg_to_its_neighbours_Å": [2.239, 2.245, 2.255], "mean_distance_from_an_empty_site_of_O_to_its_neighbours_Å": [2.06, 2.066, 2.075]}, "(0/-1)_above_the_valence_band_eV": [3.772, 3.801, 3.773], "(-1/-2)_above_the_valence_band_eV": [4.981, 4.991, 4.934]}}, "run_times": ["HSE06 relaxation and search for lower states of the perfect supercell, in the DFT code (160 atoms): 27 s on one H100.", "HSE06 relaxation and search for lower states, in the DFT code, 3 runs (158 atoms): 25 to 28 s each on one H200.", "HSE06 relaxations and searches for lower states under strain of the perfect supercell, in the DFT code, 2 runs (160 atoms): 40 to 42 s each on one H100.", "HSE06 relaxations and searches for lower states under strain of the perfect supercell, in the DFT code, 5 runs (160 atoms): 38 to 85 s each on one H200.", "HSE06 relaxations and searches for lower states under strain, in the DFT code, 3 runs (158 atoms): 150 to 172 s each on one H200.", "DD-r²SCAN relaxation and search for lower states of the perfect supercell, in the DFT code (160 atoms): 33 s on one H200.", "DD-r²SCAN relaxation and search for lower states, in the DFT code, 3 runs (158 atoms): 34 to 37 s each on one H200.", "r²SCAN relaxation and search for lower states of the perfect supercell, in the DFT code (160 atoms): 104 s on 8 vCPUs (AMD EPYC).", "r²SCAN relaxation and search for lower states, in the DFT code, 3 runs (158 atoms): 112 to 267 s each on 8 vCPUs (AMD EPYC)."]}